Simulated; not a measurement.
{"film": "amorphous Ga–Zn oxide (Ga:Zn = 1:1)", "defect": "an oxygen vacancy", "series": "Oxygen vacancies in amorphous Ga–Zn oxide (Ga:Zn = 1:1), from site to site", "method": "Plane-wave PAW DFT in our DFT code, at the one k-point (¼, ¼, ¼) and at the film's own fixed lattice. r²SCAN found the structures, with the middle of a smooth cutoff at 330 eV in the searches and then at 540 eV. HSE06, DD-PBE0 and HISS are single points at those structures, at 510 eV. DD-PBE0 has 1/ε∞ = 0.306 of exact exchange, by the film's calculated ε∞, and HISS is a double range-separated hybrid. An even number of electrons was relaxed without spin, and then tested for a lower magnetic state in r²SCAN, but in the hybrids only at saddles with a narrow gap. \"HSE06, relaxed\" is no single point, but has each structure converged again in HSE06. At each charge DFT relaxed starting structures about the site, and for a full shell that stayed there a learned potential proposed more. The lowest form at the site was taken, which needn't be the lowest in the cell. Where hops were searched, it then settled, step by step, into any lower minimum that it reaches with its electrons kept, either over less than 0.2 eV or, if that minimum is no hop away, by a way no higher than its lowest hop. Values are for the settled form unless they say otherwise. A vacancy lies at that O site of the perfect film which is left over when all O are matched to those by the least movement, so it can move while trapped electrons stay on some of the same metals. An ionised one often settles at another site, and its main level then includes that move. Annealing, which wasn't done, would let an ionised one find lower sites and the glass close up further about it, and so raise its levels. A hop moves an O or H by over 1.5 Å to another site, or changes what an H is bonded to. It keeps any trapped electrons at every minimum and saddle on its way, and in r²SCAN has a barrier back of at least 0.15 eV. Its barrier is r²SCAN's highest saddle over the start, with no zero-point energy or correction for images. Where it has several, those within 0.1 eV of that one were tested too, and some lower ones, as where its prefactor is large. Its rate adds the waiting time over any of them that lengthens the wait by a quarter or more in some method. An untested one may still be the slowest. A rate is along that one way, and counts no time in any minimum but the start. A hop's end may fall further. A single hop may be undone, so these aren't the activation energies of diffusion. Climbing-image nudged elastic bands (NEBs) ran towards the likeliest neighbouring minima. A saddle was sought at each hump, and any that converged was relaxed down both sides, until saddles, or NEBs with no hump, joined the two ends, or a few rounds had run. The lowest hops found are given, with each sort of end in turn. Rates are from harmonic transition-state theory with quantum modes and no thermal expansion, times Skodje and Truhlar's tunnelling factor for a parabolic barrier. A prefactor is one saddle's rate divided by exp(−barrier/kT), so it includes the zero-point energy, which the barrier leaves out. Every method's rate has r²SCAN's prefactor, in which any other mode within 15 cm⁻¹ of zero counts as 15. The modes are the whole cell's, at the lower cutoff. Structures and charges are r²SCAN's. In, Ga and Zn count as bonded to O within 2.65, 2.35 and 2.5 Å, and to H within 2.45, 2.2 and 2.25. A bond to O is broken or made if it passes that by 0.15 Å on both sides. Coordinates are in Å from the O, the vacant site, the H or the middle of two H.", "film's_making": "The film is modelled by 8 cubic, periodic and stoichiometric cells of 162 atoms, with no surface and no hydrogen of their own. A learned potential cooled each from a melt, at 10 K/ps from 1,900 to 700 K, at no pressure. r²SCAN relaxed the cells to zero pressure, though a cube keeps a shear stress of about 1 GPa, and aged them: it put a vacancy (neutral, and +2) or a proton at each O, or a hydride beside each metal atom, relaxed, undid that and relaxed again, and kept any form that was over 0.04 eV lower with no O–O or metal–metal bond. A wider search can still find lower ones. A sputtered or ALD film isn't made so, and its structure may differ.", "known_errors": "At 34 sites r²SCAN's search was repeated with twice the effort and another seed. Of their 50 lowest barriers, 37 stayed within 0.05 eV. The rest moved by a median of 24%, and three several-fold, mostly as the defect began in another form. At the full cutoff and with opposite finite differences, 12 hops' r²SCAN prefactors moved by 0.08 of a decade (root mean square; 20%), but the harmonic approximation itself wasn't tested. Converged again in cells eight times as large, in r²SCAN at the lower cutoff, 61 barriers moved by 0.10 eV (root mean square; 12% of their mean), and most where the defect rearranges the film widely. Nine more had saddles whose filled level lay over r²SCAN's conduction edge or within 0.3 eV of it, and at least four of those ionised. Even with their electrons kept at the defect, the nine fell by 25% on average (17% in HSE06 at those structures), and two by over 75%. At the same structures, 31 r²SCAN barriers differed in VASP by 0.05 eV (root mean square; 6%). Against the RPA at the same structures, 36 barriers of defects with H were on average 12% lower in r²SCAN, and 7 to 8% in HSE06 and DD-PBE0, while HISS's scattered by 12%. For 24 of bare vacancies, the root mean square difference was 5% in HSE06 and DD-PBE0, 10% in r²SCAN and 14% in HISS. ", "lab_check": "We found no measured barrier or rate that is known to be this defect's, so these values are unchecked. Models of films' anneals and transistors' drift that were built on like calculations have missed their tests against measurements.", "cell": {"atoms": "Ga36 Zn36 O90", "side_Å": 12.61, "film's_density_g/cm³": 5.17}, "site": "cell 1, site 118 (Ga2Zn), an O that was chosen at random, apart from its cell's others", "charges": [{"charge": "+2", "start": {"vacant_O_site_in_the_perfect_film": {"its_metals_(and_how_many_O_each_has)": "Ga at 1.83 Å (4 O), Ga at 1.88 Å (4 O), Zn at 1.98 Å (4 O)", "Bader_charge_e": -1.31, "electron's_potential_energy_over_the_mean_at_O_eV": -0.1}}, "search": "11 relaxations at neighbouring places, 22 NEBs and 16 saddles", "hops": [{"hop": "the vacancy moves", "saddles_on_the_way": 2, "at_the_highest": "a rearrangement on the way", "film's_change": {"furthest_move": "O by 1.96 Å", "move_over_0.5_Å": "6 O, 2 Ga and 1 Zn", "bonds_broken": "2 Ga–O and 4 Zn–O", "bonds_made": "1 Ga–O and 2 Zn–O"}, "saddle": {"its_unstable_mode_moves_most": "O", "moving_O's_metals": "Ga at 1.84 Å (4 O), Zn at 1.88 Å (4 O), Zn at 2.16 Å (5 O)", "atoms_within_3.5_Å_of_the_moving_O_xyz": "O 0.00 0.00 0.00; Ga -0.46 1.13 1.38; Zn -1.06 -0.66 -1.41; Zn 1.09 1.59 -0.97; Ga 0.58 -1.59 2.11; O -0.12 -0.07 2.73; O 0.85 2.40 1.03; O 2.76 0.68 -0.39; O -2.76 -1.38 -0.76; O -2.18 0.94 -2.18; O -1.91 1.95 1.97; O 2.36 -1.66 1.81; O 0.91 1.47 -2.95; O -0.44 -1.47 -3.12", "imaginary_wavenumber_cm⁻¹": 117}, "end": {"metals_about_the_emptied_site": "GaZn2"}, "end_over_the_start_eV": {"r²SCAN": 0.57, "HSE06": 0.57, "DD-PBE0": 0.66, "HISS": 0.8, "HSE06, relaxed": 0.59}, "barrier_eV": {"r²SCAN": 1.17, "HSE06": 1.15, "DD-PBE0": 1.2, "HISS": 1.29, "HSE06, relaxed": 1.16}, "barrier's_range_across_methods": {"eV": 0.15, "percent_of_their_mean": 12}, "zero-point_change_eV": -0.02, "rates": {"100 °C": {"prefactor_THz": 9.7, "log10_of_the_rate_per_second": {"r²SCAN": -2.8, "HSE06": -2.5, "DD-PBE0": -3.3, "HISS": -4.5, "HSE06, relaxed": -2.7}, "range_in_decades": 2.0}, "250 °C": {"prefactor_THz": 8.9, "log10_of_the_rate_per_second": {"r²SCAN": 1.7, "HSE06": 1.9, "DD-PBE0": 1.3, "HISS": 0.5, "HSE06, relaxed": 1.7}, "range_in_decades": 1.4}, "400 °C": {"prefactor_THz": 8.6, "log10_of_the_rate_per_second": {"r²SCAN": 4.2, "HSE06": 4.4, "DD-PBE0": 3.9, "HISS": 3.3, "HSE06, relaxed": 4.2}, "range_in_decades": 1.1}}}, {"hop": "the vacancy moves", "saddles_on_the_way": 2, "at_the_highest": "a rearrangement on the way", "film's_change": {"furthest_move": "O by 3.18 Å", "move_over_0.5_Å": "4 O, 4 Ga and 4 Zn", "bonds_broken": "4 Ga–O and 4 Zn–O", "bonds_made": "3 Ga–O and 1 Zn–O"}, "saddle": {"its_unstable_mode_moves_most": "Ga", "moving_O's_metals": "Ga at 1.80 Å (4 O), Zn at 1.86 Å (4 O)", "atoms_within_3.5_Å_of_the_moving_O_xyz": "O 0.00 0.00 0.00; Ga 0.57 -1.02 1.37; Zn -0.87 -0.28 -1.63; O 0.28 0.30 2.65; Ga -0.13 1.90 1.91; Zn 1.29 2.34 -1.33; O 2.44 -1.18 1.34; O -2.67 -0.93 -1.17; O 0.94 2.89 0.80; O 2.81 1.21 -0.79; O -1.93 1.37 -2.46; O -0.15 -2.44 2.40", "imaginary_wavenumber_cm⁻¹": 108}, "end": {"metals_about_the_emptied_site": "GaZn2"}, "end_over_the_start_eV": {"r²SCAN": 0.39, "HSE06": 0.36, "DD-PBE0": 0.42, "HISS": 0.42, "HSE06, relaxed": 0.39}, "barrier_eV": {"r²SCAN": 1.21, "HSE06": 1.19, "DD-PBE0": 1.26, "HISS": 1.35, "HSE06, relaxed": 1.21}, "barrier's_range_across_methods": {"eV": 0.16, "percent_of_their_mean": 13}, "zero-point_change_eV": -0.02, "rates": {"100 °C": {"prefactor_THz": 2.2, "log10_of_the_rate_per_second": {"r²SCAN": -4.0, "HSE06": -3.7, "DD-PBE0": -4.7, "HISS": -5.8, "HSE06, relaxed": -4.0}, "range_in_decades": 2.2}, "250 °C": {"prefactor_THz": 2.0, "log10_of_the_rate_per_second": {"r²SCAN": 0.7, "HSE06": 0.9, "DD-PBE0": 0.2, "HISS": -0.7, "HSE06, relaxed": 0.6}, "range_in_decades": 1.6}, "400 °C": {"prefactor_THz": 1.9, "log10_of_the_rate_per_second": {"r²SCAN": 3.2, "HSE06": 3.4, "DD-PBE0": 2.9, "HISS": 2.2, "HSE06, relaxed": 3.2}, "range_in_decades": 1.2}}}, {"hop": "the vacancy moves", "saddles_on_the_way": 2, "at_the_highest": "a rearrangement on the way", "film's_change": {"furthest_move": "O by 2.84 Å", "move_over_0.5_Å": "4 O, 4 Ga and 3 Zn", "bonds_broken": "4 Ga–O and 5 Zn–O", "bonds_made": "3 Ga–O and 4 Zn–O"}, "saddle": {"its_unstable_mode_moves_most": "O", "moving_O's_metals": "Ga at 1.80 Å (4 O), Zn at 1.85 Å (4 O)", "atoms_within_3.5_Å_of_the_moving_O_xyz": "O 0.00 0.00 0.00; Ga -0.02 -1.74 -0.48; Zn -0.25 1.31 -1.29; O -1.09 -2.53 0.89; O -1.34 -1.85 -1.87; O -0.08 1.89 2.40; Ga 1.02 0.54 2.84; O 0.03 0.56 -3.11; O -0.27 3.13 -0.41; O 1.66 -2.55 -1.05; O 2.70 0.44 2.07; O 0.11 -0.99 3.28", "imaginary_wavenumber_cm⁻¹": 20}, "end": {"metals_about_the_emptied_site": "Zn4"}, "end_over_the_start_eV": {"r²SCAN": 0.3, "HSE06": 0.27, "DD-PBE0": 0.33, "HISS": 0.33, "HSE06, relaxed": 0.3}, "barrier_eV": {"r²SCAN": 1.57, "HSE06": 1.62, "DD-PBE0": 1.74, "HISS": 1.87}, "barrier's_range_across_methods": {"eV": 0.31, "percent_of_their_mean": 18}, "zero-point_change_eV": -0.07, "rates": {"100 °C": {"prefactor_THz": 650.0, "log10_of_the_rate_per_second": {"r²SCAN": -6.4, "HSE06": -7.1, "DD-PBE0": -8.6, "HISS": -10.5}, "range_in_decades": 4.1}, "250 °C": {"prefactor_THz": 520.0, "log10_of_the_rate_per_second": {"r²SCAN": -0.4, "HSE06": -0.9, "DD-PBE0": -2.0, "HISS": -3.3}, "range_in_decades": 2.9}, "400 °C": {"prefactor_THz": 470.0, "log10_of_the_rate_per_second": {"r²SCAN": 2.9, "HSE06": 2.5, "DD-PBE0": 1.7, "HISS": 0.6}, "range_in_decades": 2.3}}, "notes": ["At the saddle, relaxing in HSE06 led to another structure, with a move of 2.1 Å, so that has no value."]}]}, {"charge": "0", "start": {"vacant_O_site_in_the_perfect_film": {"its_metals_(and_how_many_O_each_has)": "Ga at 1.83 Å (4 O), Ga at 1.88 Å (4 O), Zn at 1.98 Å (4 O)", "Bader_charge_e": -1.31, "electron's_potential_energy_over_the_mean_at_O_eV": -0.1}, "trapped_electrons": {"of_the_highest_filled_level": "Ga with 3 O has 27% (and gains 0.80 e), Zn with 3 O has 20% (and gains 0.43 e)", "closest_of_those_metals": "Ga–Zn at 2.51 Å, against 3.29 in the perfect film"}}, "search": "12 relaxations at neighbouring places, 16 NEBs and 16 saddles", "ionising": "It can give electrons to the conduction band. In r²SCAN the lowest such way found has its top 1.29 eV over the start. That is only an upper bound, and has no rate, since the band lies well over its true edge at this k-point. That way is lower than any hop that was found at this charge, so in r²SCAN it would probably ionise first.", "hops": [{"hop": "the vacancy moves", "saddles_on_the_way": 3, "at_the_highest": "a rearrangement on the way", "film's_change": {"furthest_move": "O by 3.97 Å", "move_over_0.5_Å": "3 O, 2 Ga and 2 Zn", "bonds_broken": "2 Ga–O and 8 Zn–O", "bonds_made": "3 Ga–O and 3 Zn–O"}, "saddle": {"its_unstable_mode_moves_most": "O", "moving_O's_metals": "Ga at 1.93 Å (4 O), Zn at 2.04 Å (4 O), Ga at 2.16 Å (4 O)", "atoms_within_3.5_Å_of_the_moving_O_xyz": "O 0.00 0.00 0.00; Ga 1.65 -0.35 0.92; Zn 0.99 -0.08 -1.79; Ga -1.02 -1.29 1.41; O 0.72 -1.51 2.01; O 2.61 -0.48 -0.67; Zn -0.85 2.34 -1.35; O -1.91 0.19 2.12; Ga -2.28 1.64 1.07; O -2.59 1.49 -0.74; O -0.87 2.83 0.87; O 0.53 -1.85 -2.42; Zn -2.87 -0.10 -1.78; Zn 0.81 2.77 1.76", "imaginary_wavenumber_cm⁻¹": 146}, "end": {"trapped_electrons": {"of_the_highest_filled_level": "Zn with 2 O has 20% (and gains 0.67 e), Zn with 3 O has 14% (and gains 0.35 e), Zn with 3 O has 10% (and gains 0.20 e)", "closest_of_those_metals": "Zn–Zn at 2.47 Å, against 2.93 in the perfect film"}, "metals_about_the_emptied_site": "GaZn3"}, "end_over_the_start_eV": {"r²SCAN": -0.77, "HSE06": -0.85, "DD-PBE0": -0.89, "HISS": -1.05, "HSE06, relaxed": -0.85}, "barrier_eV": {"r²SCAN": 2.04, "HSE06": 2.37, "DD-PBE0": 2.59, "HISS": 2.83, "HSE06, relaxed": 2.37}, "barrier's_range_across_methods": {"eV": 0.79, "percent_of_their_mean": 32}, "zero-point_change_eV": -0.05, "rates": {"100 °C": {"prefactor_THz": 73.0, "log10_of_the_rate_per_second": {"DD-PBE0": -21.1}}, "250 °C": {"prefactor_THz": 63.0, "log10_of_the_rate_per_second": {"DD-PBE0": -11.1}}, "400 °C": {"prefactor_THz": 59.0, "log10_of_the_rate_per_second": {"DD-PBE0": -5.6}}}, "notes": ["At the saddle, in r²SCAN, HSE06, HISS and relaxed HSE06, the highest filled level lies over the conduction edge or within 0.3 eV of it, so in a larger cell the band may take its electrons.", "At the saddle, in HSE06, DD-PBE0 and HISS, two electrons are unpaired, though the structure was found without spin."]}]}], "note_on_the_runs": "A run of rough relaxations has up to four, with the time of all and the steps of the longest.", "run_times": ["rough r²SCAN relaxations of a search, in our DFT code, 6 runs (161 atoms): 474 to 1,276 s each on 4 vCPUs (AMD EPYC, Intel Xeon).", "rough r²SCAN bands, with their saddles and descents, in our DFT code, 38 runs (161 atoms): 239 to 6,065 s each on 4 vCPUs (AMD EPYC, Intel Xeon).", "r²SCAN saddle search and single point, in our DFT code, 5 runs (161 atoms): 153 to 828 s each on 8 vCPUs (AMD EPYC, Intel Xeon).", "single points in HSE06, DD-PBE0, HISS, with the search for lower states, in our DFT code, 8 runs (161 atoms): 39 to 207 s each on one H100.", "HSE06 saddle search and single point, in our DFT code, 4 runs (161 atoms): 29 to 76 s each on one H100.", "r²SCAN relaxation and single point, in our DFT code, 4 runs (161 atoms): 147 to 400 s each on 8 vCPUs (AMD EPYC, Intel Xeon).", "HSE06 relaxation and single point, in our DFT code, 4 runs (161 atoms): 21 to 27 s each on one H100.", "the whole cell's rough r²SCAN force constants, by finite differences, in our DFT code, 6 runs (161 atoms): 144 to 191 s each on one H100.", "single points in r²SCAN, HSE06, DD-PBE0, HISS, with the search for lower states, in our DFT code, 2 runs (161 atoms): 40 to 46 s each on one H100."]}